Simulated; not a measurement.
{"property": "segregation of a dopant, solute or vacancy to a planar fault", "host": "Au", "host_structure": "fcc", "fault": "intrinsic stacking fault on (1 1 1)", "guest": "a vacancy of Au", "series": ["Guests on sites of Au at the intrinsic stacking fault on (1 1 1) in fcc Au"], "definition": "A segregation energy is that of the cell with the guest at a site, less that with it at the reference, 13.1 Å from the fault's middle. A negative one means that the fault binds the guest.", "method": "r²SCAN in VASP 6.6.1, with plane waves and PAW, in a fixed periodic cell of 132 sites, in which the faults lie 26 Å apart and the guest 10.1 Å from its images. The learned potential PET-MAD, which knows no charge, relaxed 15 starts, with the guest or its neighbours pushed off each site. r²SCAN relaxed every atom, from each ideal site, with no shake to break a start's symmetry. It took the PAW file Au, and our own optimiser moved the atoms. Any Bader charges are critic2's, on VASP's grid, and any moments are within the PAW spheres. The plane waves had a cutoff of 350 eV, with Gaussian smearing of 0.2 eV, and energies are taken to zero width. It was relaxed on 4×4×1 k-points, and its energy is on 6×6×2. Each final structure was run with and without spin, on the coarser mesh, and the lower state kept. PBEsol and RPBE repeated the main sites as single points on r²SCAN's structures, at 350 and 350 eV. The structures were scaled by 0.989 for PBEsol and 1.017 for RPBE, which brings the pure host to that functional's own volume. There is no spin–orbit coupling, and no vibration or temperature. Neighbours are listed out to 3.56 Å, or to 1.22 times the nearest one's distance if that is more. The clean fault's and the perfect crystal's values are from smaller cells, with their own meshes and cutoffs.", "known_errors": "These segregation energies haven't been checked against measurements. Wider or longer cells, or denser k-meshes, moved the energies of ten substitutional solutes in nonmagnetic elemental metals by 0.005 eV (5%) on average, and at most by 0.02. Larger cells weren't tried in compounds. A search with three times the starts and no symmetry changed one of 13 cases drawn at random, none of them an interstitial, by over 0.01 eV. That was Ni in TiN, by 0.06, which can leave its site in several directions. A metal's expansion is an estimate, corrected by the finer mesh's stress and a guessed stiffness, and can differ by 0.05 Å from its relaxed structure's. Any checks and tests that are quoted were made in another program, our DFT code, on like cells. On six nonmagnetic solutes in metals, the two programs' segregation energies differed on average by 0.005 eV (6%) in r²SCAN, and 0.006 (9%) in PBEsol and RPBE.", "segregation_energy_on_the_site_nearest_the_fault's_middle_eV": {"r2SCAN": 0.058, "PBEsol": 0.077, "RPBE": 0.044}, "agreement": "The methods agree on the sign. They span 0.033, or 55% of their mean size.", "lowest_site_near_the_fault": {"height_ang": -5.98, "segregation_energy_eV": {"r2SCAN": 0.006, "PBEsol": 0.018, "RPBE": 0.003}}, "sites": [{"height_ang": -1.2, "segregation_energy_eV": {"r2SCAN": 0.058, "PBEsol": 0.077, "RPBE": 0.044}, "r2SCAN": {"without_the_guest": {"stacking": "hexagonal", "neighbours_ang": "6 Au at 2.918, 3 Au at 2.926, 3 Au at 2.936"}, "neighbours_ang": "9 Au at 2.862, 3 Au at 2.876", "segregation_on_the_coarser_mesh_eV": 0.051}}, {"height_ang": -3.59, "segregation_energy_eV": {"r2SCAN": 0.024, "PBEsol": 0.041, "RPBE": 0.016}, "r2SCAN": {"without_the_guest": {"stacking": "cubic", "neighbours_ang": "9 Au at 2.918, 3 Au at 2.926"}, "neighbours_ang": "3 Au at 2.855, 6 Au at 2.862, 3 Au at 2.868", "segregation_on_the_coarser_mesh_eV": 0.027}}, {"height_ang": -5.98, "segregation_energy_eV": {"r2SCAN": 0.006, "PBEsol": 0.018, "RPBE": 0.003}, "r2SCAN": {"without_the_guest": {"stacking": "cubic", "neighbours_ang": "12 Au at 2.918"}, "neighbours_ang": "6 Au at 2.855, 6 Au at 2.862", "segregation_on_the_coarser_mesh_eV": 0.012}}, {"height_ang": -10.74, "segregation_energy_eV": {"r2SCAN": 0.0}, "r2SCAN": {"without_the_guest": {"stacking": "cubic", "neighbours_ang": "12 Au at 2.918"}, "neighbours_ang": "6 Au at 2.855, 6 Au at 2.862", "segregation_on_the_coarser_mesh_eV": 0.004}}, {"height_ang": -13.13, "role": "the reference", "stands_at_eV": 0.0, "r2SCAN": {"without_the_guest": {"stacking": "cubic", "neighbours_ang": "12 Au at 2.918"}, "neighbours_ang": "6 Au at 2.855, 6 Au at 2.862"}}], "relaxation_volume_at_the_reference_from_the_cell's_pressure_r2SCAN_ang3": -6.9, "clean_fault_r2SCAN": {"energy_mJ_per_m2": 30.9, "expansion_along_the_normal_ang": 0.04, "volume_for_each_site_ang3": 17.6}, "perfect_crystal_r2SCAN": {"space_group": "Fm-3m (225)", "unstrained_cell_to_which_the_indices_refer": {"a_ang": 4.127, "b_ang": 4.127, "c_ang": 4.127, "alpha": 90.0, "beta": 90.0, "gamma": 90.0}, "bulk_modulus_at_fixed_shape_and_sites_GPa": 155}, "structures_r2SCAN": {"about": "The atoms are those nearest the guest, in Å from it, with z along the fault's normal.", "cell_ang": [[8.754, -5.054, 0.0], [0.0, 10.108, 0.0], [0.0, 0.0, 26.255]], "at_a_height_of_-1.2_ang": ["Au 1.431 0.826 -2.335", "Au 0.000 -1.652 -2.335", "Au -1.431 0.826 -2.335", "Au 1.429 2.479 0.000", "Au 2.862 -0.002 0.000", "Au -1.432 -2.477 0.000", "Au 1.432 -2.477 0.000", "Au -2.862 -0.002 0.000", "Au -1.429 2.479 0.000", "Au 1.437 0.830 2.350", "Au 0.000 -1.659 2.350", "Au -1.437 0.830 2.350", "Au -2.909 -1.679 -2.374", "Au 2.909 -1.679 -2.374", "Au 0.000 3.359 -2.374", "Au -2.906 -1.678 2.391", "Au 2.906 -1.678 2.391", "Au 0.000 3.356 2.391", "Au 0.000 0.000 4.765", "Au -1.455 -0.840 -4.746", "Au 0.000 1.680 -4.746", "Au 1.455 -0.840 -4.746", "Au 2.915 3.363 -2.381", "Au 4.370 0.843 -2.381", "Au -1.455 -4.206 -2.381", "Au 1.455 -4.206 -2.381", "Au -4.370 0.843 -2.381", "Au -2.915 3.363 -2.381", "Au 4.375 2.526 -0.001", "Au 0.000 -5.052 -0.001"], "at_the_reference": ["Au 1.430 0.825 -2.329", "Au -1.430 -0.825 2.329", "Au 1.430 -0.825 2.329", "Au 0.000 -1.651 -2.329", "Au 0.000 1.651 2.329", "Au -1.430 0.825 -2.329", "Au 1.431 2.478 0.000", "Au 2.862 0.000 0.000", "Au -1.431 -2.478 0.000", "Au 1.431 -2.478 0.000", "Au -2.862 0.000 0.000", "Au -1.431 2.478 0.000", "Au 2.907 1.678 2.363", "Au -2.907 -1.678 -2.363", "Au 0.000 -3.356 2.363", "Au 2.907 -1.678 -2.363", "Au -2.907 1.678 2.363", "Au 0.000 3.356 -2.363", "Au 1.455 0.840 4.740", "Au -1.455 -0.840 -4.740", "Au 0.000 -1.680 4.740", "Au 1.455 -0.840 -4.740", "Au -1.455 0.840 4.740", "Au 0.000 1.680 -4.740", "Au -4.368 -0.843 2.367", "Au 2.914 3.362 -2.367", "Au -2.914 -3.362 2.367", "Au 4.368 0.843 -2.367", "Au -1.454 -4.205 -2.367", "Au 2.914 -3.362 2.367"]}, "run_times": ["r²SCAN relaxation of the perfect crystal, in VASP (1 atoms): 424 s on 16 vCPUs (AMD EPYC).", "r²SCAN relaxation of a fault, with single points of it and of the perfect crystal, in VASP (11 atoms): 1,993 s on 32 vCPUs (AMD EPYC).", "a search of a guest's sites and forms on the learned potential PET-MAD (132 atoms): 41 s on 16 vCPUs (AMD EPYC).", "r²SCAN runs of the wide cell without a guest, in VASP, 2 runs (132 atoms): 3,958 to 7,513 s each on 32 vCPUs (AMD EPYC).", "r²SCAN relaxation and single point of a guest at one site, in VASP, 5 runs (131 atoms): 3,539 to 7,145 s each on 32 vCPUs (AMD EPYC, Intel Xeon).", "PBEsol search for the perfect crystal's volume, in VASP (1 atoms): 59 s on 16 vCPUs (Intel Xeon).", "PBEsol single points on r²SCAN's structures, in VASP, 4 runs (131 atoms): 2,506 to 3,434 s each on 32 vCPUs (AMD EPYC).", "RPBE search for the perfect crystal's volume, in VASP (1 atoms): 77 s on 16 vCPUs (Intel Xeon).", "RPBE single points on r²SCAN's structures, in VASP, 4 runs (131 atoms): 2,691 to 4,721 s each on 32 vCPUs (AMD EPYC)."]}